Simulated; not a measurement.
{"formula": "Fr2NbAt6", "space_group": "I4/mmm", "property": "orbital make-up of the electronic states", "method": {"name": "r²SCAN+rVV10, with Löwdin's projections of the states", "program": "our DFT code", "known_error": "In our tests on 61 crystals, our DFT code and VASP agreed within 0.05 eV on a centre and 1 point on a share nine times in ten, but another choice of orbitals often changes a share by 10 to 60% of itself, and typically moves a centre by 0.1 eV, or by 0.3 for an early metal's d and 0.7 for a metal's p."}, "notes": ["Our DFT code projects the states on free atoms' orbitals, made orthogonal by Löwdin's method, and our own script averages over energy, so counts and shares are approximate.", "A shell's centre is the mean energy of the middle 80% of its filled states, over all its element's atoms, and its marks are the means around their 10% and 90% points. Its count includes its share of the bonds, so a formally empty shell has one too.", "Energies are from the valence-band top, and states are counted down to −17 eV. A shell may have gaps between its marks, so its centre is a mean and needn't be a level. Weight in a distant band can pull a mark far out, and the centre too.", "The shares of the highest filled and the lowest empty state are means over any states that are degenerate with them. Those within 0.3 eV can differ, since a flatter band nearby can outweigh that state.", "The rest of the states lies in shells that aren't named, such as most elements' outer s, or in no orbital, as between the atoms. Most metals' empty p shells aren't projected on, so their neighbours' counts and shares take in part of that weight.", "These states are calculated without spin–orbit coupling, which would split At 6p, and could mix or swap the make-up of the band edges.", "The remaining notes are on the crystal's structure and ground state.", "Nearly all the compounds of At and Fr from which the hull is built are copies of like elements' compounds, so a missing competing phase is likelier than usual.", "Spin–orbit coupling, left out unless a result names it, is strong in At. In our r²SCAN tests it raised four astatides' formation energies by 0.2 eV per At atom, lowered KAtF₄'s by as much, and narrowed the astatides' gaps by up to 0.9 eV.", "The ground state's band edges weren't searched for again with spin–orbit coupling, so its gap with that may be too wide. The ground state's two gaps alone don't show whether spin–orbit coupling has inverted the bands.", "r²SCAN+rVV10 can choose the wrong magnetic order, or give one to a crystal that really has none."], "caution": "The crystal's structure or ground state is in some doubt; see the notes after the results.", "structure": {"cell": {"a": 8.545, "c": 11.36}, "sites": [["Fr", "4d", 0, 0.5, 0.25], ["Nb", "2a", 0, 0, 0], ["At", "4e", 0, 0, 0.2531], ["At", "8h", 0.2426, 0.2426, 0]], "relaxed_in": "r²SCAN+rVV10", "starting_structure": "a guess, made by putting other elements into another crystal's structure, with its cell estimated from like compounds, by learned potentials and a fit to DFT's volumes"}, "values": {"filled_shells": {"Nb 4d": {"electrons_per_atom": 3.9, "centre_eV": -2.72, "lower_mark_eV": -5.6, "upper_mark_eV": -0.3}, "At 6p": {"electrons_per_atom": 5.3, "centre_eV": -2.2, "lower_mark_eV": -3.6, "upper_mark_eV": -1.0}}, "shares_within_0.3_eV_of_the_valence_band_top_percent": {"Nb 4d": 60, "At 6p": 37, "the rest": 3}, "shares_within_0.3_eV_of_the_conduction_band_bottom_percent": {"Nb 4d": 73, "At 6p": 24, "the rest": 4}, "shares_of_the_highest_filled_state_percent": {"Nb 4d": 58, "At 6p": 40, "the rest": 2}, "shares_of_the_lowest_empty_state_percent": {"Nb 4d": 79, "At 6p": 15, "the rest": 6}}, "ground_state": {"method": "r²SCAN+rVV10", "program": "our DFT code", "energy_above_hull_meV_per_atom": 0, "magnetic_order": "antiferromagnetic"}, "notes_on_the_results": {"notes": ["The remaining notes are on the crystal's structure and ground state.", "The crystal's relaxation began in space group Fm-3m with 9 atoms in the primitive cell, and didn't keep that symmetry.", "Calculated moments can open a gap as narrow as this crystal's in one that is really a metal, as r²SCAN's do in TaSe₂, though a real gap may also be wider."]}, "run_times": {"this_property": ["Our DFT code, r²SCAN+rVV10 single point with density of states (18 atoms, 48 k-points, 245-point k-mesh for the density of states, spin-polarised): 2.7 min on 16 vCPUs (Intel Xeon)."]}}